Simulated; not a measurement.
{"reaction": "Sn(N(CH3)2)4 + AlH3 → SnH(N(CH3)2)3 + AlH2(N(CH3)2)", "what": "Exchange of ligands in the gas: N(CH3)2 on Sn changes places with H on the Al of AlH3.", "about": "One reaction of two uncharged molecules in the gas. The first is a precursor for atomic layer or chemical vapour deposition, a fragment of one or the product of its earlier exchanges, and the other a co-reactant, etchant, by-product or radical that it may meet. Such reactions run where doses overlap, and are only analogues of those on a surface. The reaction was listed by rule, so the same pair may react faster in another way, and its molecules may never have been made. Each is taken as a monomer, though some, such as BH3 and many of Al's, dimerise. Formulas show which atoms are joined, and no multiple bonds.", "method": {"program": "PySCF 2.15.1, in Gaussian basis sets with density fitting. Elements beyond Kr have scalar-relativistic core potentials, and lighter ones no relativity.", "search": "The learned potential OrbMol-v2 searched each molecule's shapes, conformers and spins. It sought the path from random guesses with the bonds half made, and by drawing the free molecules together, and followed each saddle down on both sides. Isomers of one complex are taken to interconvert freely.", "structures": "The lowest few forms of each molecule and the lowest path's saddles were relaxed in ωB97X-D3(BJ), in def2-TZVP with def2-SVP on C and H. So were that path's intermediates, and the reactants' complex and the deepest one where the potential binds them by over 34 kJ/mol, in one whole spin. That functional also gave the harmonic vibrations (by finite differences), the dipoles, the Mayer bond orders and the Hirshfeld charges, whose free atoms are spherical, spin-restricted Hartree–Fock ones.", "energies": "Single points on those structures in def2-TZVPD, with no counterpoise correction. ωB97M-V is the main method, and each molecule has the spin that is lowest in it. Open shells are unrestricted, and so is a singlet saddle, pair's complex or molecule with a partly filled d shell, where ωB97X-D3(BJ) finds that lower. Those states were tested for stability only in that functional, from which the others start. The d⁰ molecules of Cr, Ru and Os were tested too, unless a doubt says otherwise, but are taken as open shells only where all four functionals prefer that by 8 kJ/mol or more, since exact exchange favours it. Other singlet molecules are restricted and untested. r²SCAN has no exact exchange, and usually puts barriers too low. Spin–orbit coupling is left out, but for the levels of free O, OH and halogen atoms, which are from separate first-order PBE0 runs in our DFT code.", "thermal_terms": "Ideal gases at 1 bar, of rigid rotors with unscaled harmonic vibrations, each in one conformer. The entropy of modes under about 100 cm⁻¹ is damped by Grimme's formula. All the methods share these terms.", "rates": "Transition-state theory from the free reactants over each saddle, with Eckart's tunnelling. That is in series with their meeting, as hard spheres 5 Å across, and with the products' parting, by detailed balance with such a meeting (or for a single product, with its falling apart at kT/h). They're forward rates, in the limit of high pressure, with any complex in a steady state. An error of 10 kJ/mol changes one eightfold at 300 °C. The shared entropies' error can be tenfold too, and isn't in the spread."}, "known_errors": ["Against measurements on small molecules, ωB97M-V missed three of our five marks. Its reaction enthalpies are off by 7 kJ/mol on average (8%) in 27 cases with no transition metal, which passed, and by 20 (24%) in 14 with one, which missed. Its 16 rates of abstraction are off threefold on average, which passed. Its 12 other rates are off twentyfold, and their changes between like cases by 106%, which missed. The worst are its only two of transition metals: Ti(NMe2)4 with NH3 is ten million times too slow, for no known reason, and Fe(CO)4 with H2, which changes spin, 20,000 times too fast. Its 20 activation energies are off by 7 kJ/mol (42%), which missed. In that order CCSD(T), which lacks that Ti case, is off by 6%, 16%, elevenfold, eightfold and 21%. Four more cases have no calculated rate. Nearly all the rates are of silanes and germanes, and none is of Mo, W, Ru, Rh or Ir, nor of an exchange between centres, a silylation, an addition to an oxo or a transfer of O.", "In 47 random cases with a rate, most of them small, a separate search from other random starts gave one over ten times higher in 1 (2%), by 300,000 times, and over ten times lower in 2.", "DFT refines only the potential's lowest saddle for a stage, unless that fails. "], "molecules": {"Sn(N(CH3)2)4": {"spin": "singlet", "reacting_bonds": ["Sn–N 2.01 Å, order 0.87"], "charges_e": ["Sn +0.66"], "dipole_D": 0.01, "symmetry_number": 4}, "AlH3": {"spin": "singlet", "reacting_bonds": ["Al–H 1.59 Å, order 0.95"], "charges_e": ["Al +0.49"], "dipole_D": 0.0, "symmetry_number": 6}, "SnH(N(CH3)2)3": {"spin": "singlet", "reacting_bonds": ["Sn–H 1.71 Å, order 0.94"], "charges_e": ["Sn +0.60"], "dipole_D": 0.48, "symmetry_number": 1}, "AlH2(N(CH3)2)": {"spin": "singlet", "reacting_bonds": ["Al–N 1.77 Å, order 1.20"], "charges_e": ["Al +0.49"], "dipole_D": 1.06, "symmetry_number": 2}}, "reaction_enthalpy_at_298_K_kJ_mol": {"ωB97M-V": -95.3, "PW6B95-D3(BJ)": -97.9, "PBE0-D3(BJ)": -97.9, "r²SCAN-D4": -101.9, "range": "6.6 kJ/mol, 7% of their mean size", "signs": "agree"}, "of_which_zero_point_kJ_mol": 6.3, "reaction_entropy_at_298_K_J_mol_K": 33.0, "ωB97M-V_reaction_free_energy_at_1_bar_kJ_mol": {"100 °C": -108.3, "200 °C": -112.6, "300 °C": -117.1, "400 °C": -121.6}, "paths": [{"whole_spin": "singlet", "tries": 124, "path": "The lowest found. A lower one may exist.", "stages": [{"no_barrier": "On the potential the free products can fall together into the reactants' complex with no barrier. ωB97X-D3(BJ) single points at 19 places on that approach, from +4 to -85 kJ/mol over those molecules in their lowest spins, show none over 4 kJ/mol, though one between two of them wouldn't show, and that functional and basis tend to bind more than ωB97M-V does."}], "lowest_complexes_found": [{"what": "the products' complex", "enthalpy_over_the_free_reactants_at_298_K_kJ_mol": {"ωB97M-V": -241.8, "PW6B95-D3(BJ)": -243.2, "PBE0-D3(BJ)": -242.6, "r²SCAN-D4": -247.8, "range": "6.0 kJ/mol, 2% of their mean size", "signs": "agree"}, "entropy_at_298_K_J_mol_K": -175.7, "parting": ["Sn–N 2.38 Å, order 0.37", "Al–H 4.02 Å, order 0.00"], "forming": ["Sn–H 1.71 Å, order 0.95", "Al–N 1.90 Å, order 0.73"], "other_bonds_between_the_two": ["N–Al 1.95 Å, order 0.63"], "charge_on_the_first_reactants_atoms_e": 0.11}, {"what": "the reactants' complex", "enthalpy_over_the_free_reactants_at_298_K_kJ_mol": {"ωB97M-V": -144.6, "PW6B95-D3(BJ)": -149.7, "PBE0-D3(BJ)": -148.2, "r²SCAN-D4": -149.8, "range": "5.2 kJ/mol, 4% of their mean size", "signs": "agree"}, "entropy_at_298_K_J_mol_K": -158.0, "parting": ["Sn–N 2.13 Å, order 0.57", "Al–H 1.64 Å, order 0.73"], "forming": ["Sn–H 2.39 Å, order 0.22", "Al–N 1.97 Å, order 0.58"], "other_bonds_between_the_two": ["Sn–Al 3.01 Å, order 0.15"], "charge_on_the_first_reactants_atoms_e": 0.22}]}], "rates": {"no_saddle": "The methods enter only by the reaction's free energy, so their agreement says nothing of the rate's error.", "°C": [100, 200, 300, 400], "log10_rate_constant_cm3_per_molecule_and_s": {"hard spheres": [-9.4, -9.3, -9.3, -9.2]}, "ωB97M-V_log10_chance_per_collision": [0.0, 0.0, 0.0, 0.0], "ωB97M-V_limited_at_300_°C_by": "the reactants' meeting, so this is only a ceiling, and the need to line up can make the real rate far lower"}, "doubts": ["Some of these results are doubtful; see the notes after them."], "notes_on_the_results": {"doubts": ["At 100 °C and 1 bar a complex's free energy in ωB97M-V is 69 kJ/mol under both the free reactants' and the products'. So once collisions have cooled it the pair can be held there, and the products may come far more slowly than this rate, which counts only free reactants."]}, "run_times": ["search over shapes, conformers and spins, with the learned potential OrbMol-v2, 2 runs (29 to 37 atoms): 147 to 261 s each on 16 vCPUs (AMD EPYC).", "ωB97X-D3(BJ) relaxations and vibrations, and single points in four functionals, in PySCF, 2 runs (29 to 37 atoms): 1,581 to 5,681 s each on 16 vCPUs (AMD EPYC).", "search over shapes, conformers and spins, with the learned potential OrbMol-v2, 2 runs (4 to 12 atoms): 13 to 33 s each on 4 vCPUs (AMD EPYC, Intel Xeon).", "ωB97X-D3(BJ) relaxations and vibrations, and single points in four functionals, in PySCF, 2 runs (4 to 12 atoms): 15 to 282 s each on 4 vCPUs (AMD EPYC).", "search for a reaction's path, with the learned potential OrbMol-v2 (41 atoms): 5,131 s on 16 vCPUs (AMD EPYC).", "ωB97X-D3(BJ) single points along a path, in PySCF (41 atoms): 1,411 s on 32 vCPUs (AMD EPYC).", "ωB97X-D3(BJ) relaxation of a complex, its vibrations, and single points in four functionals, in PySCF, 2 runs (41 atoms): 5,646 to 6,578 s each on 32 vCPUs (AMD EPYC, Intel Xeon)."]}